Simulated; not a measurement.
{"material": "amorphous Si₇₉Mg₂₁ oxynitride with 20% N", "family": "silicate, aluminate and oxynitride glasses", "design": {"Al": 0, "Mg": 21, "Sr": 0, "La": 0, "Y": 0, "Sc": 0, "Ta": 0, "Ti": 0, "nitrogen": 20}, "nominal_atomic_percent": {"Si": 30.07, "Mg": 7.99, "O": 49.55, "N": 12.39}, "method": "One small cell of this glass, which a learned potential quenched from the melt. r²SCAN in the DFT code relaxed the atoms without spin, in a cell whose volume the potential had set, and HSE06 was run on the result. A gap lies between a cell's highest filled and lowest empty levels at Γ, so tail and defect states count. The formation energy is from the elements' crystals and O₂ and N₂ molecules, with no correction. The quench is many orders of magnitude faster than any real melt's, and the glass has no hydrogen or pores, so a deposited film may be denser or lighter. This composition may crystallise, unmix or lose nitrogen when it is really melted.", "check_against_measurements": "None of these values has been checked against measurements.", "atoms_in_the_cell": {"Mg": 6, "N": 10, "O": 39, "Si": 24}, "shows_crystalline_order": false, "formation_energy_ev_per_atom": -2.437, "r2scan_gap_ev": 3.317, "hse06_gap_ev": 4.314, "relaxation": {"converged": true, "steps": 5, "energy_change_ev": -0.138, "largest_force_left_ev_per_angstrom": 0.059}, "structure_from_the_learned_potential": {"cubic_cell_side_angstrom": 10.11, "positions_angstrom": {"Mg": [[7.669, 0.874, 4.615], [0.543, 2.482, 9.449], [3.002, 3.547, 7.542], [0.591, 1.448, 6.854], [3.707, 7.205, 8.203], [1.32, 5.38, 0.063]], "N": [[9.179, 7.717, 5.603], [1.18, 3.651, 1.285], [5.744, 6.972, 9.006], [4.74, 1.864, 8.098], [5.726, 1.141, 5.139], [8.543, 0.353, 6.346], [5.856, 3.877, 9.902], [4.463, 0.395, 2.621], [1.061, 9.567, 6.385], [8.32, 7.185, 2.957]], "O": [[8.404, 7.454, 8.382], [7.285, 5.913, 6.673], [3.279, 0.578, 0.166], [2.182, 4.205, 3.82], [5.275, 8.583, 4.554], [2.754, 8.52, 1.641], [5.09, 5.976, 5.371], [6.261, 5.331, 1.976], [9.62, 9.996, 4.124], [2.203, 5.952, 1.741], [7.107, 10.061, 2.587], [7.272, 4.975, 4.281], [3.365, 7.743, 6.24], [3.367, 9.569, 7.85], [9.666, 0.991, 8.574], [5.969, 1.162, 0.319], [9.735, 5.644, 7.267], [1.79, 6.669, 8.608], [9.508, 1.98, 2.688], [3.936, 3.985, 1.803], [1.313, 4.2, 8.577], [2.086, 1.792, 8.268], [8.834, 4.608, 2.259], [4.086, 5.128, 8.247], [7.343, 8.179, 0.671], [3.241, 10.045, 5.051], [0.009, 5.456, 4.472], [1.635, 0.588, 2.353], [6.163, 2.617, 2.321], [3.613, 2.81, 5.893], [7.323, 2.014, 8.262], [3.399, 6.988, 3.71], [7.143, 9.578, 8.578], [9.006, 2.941, 0.245], [0.542, 3.026, 5.696], [0.877, 7.667, 3.383], [9.452, 9.48, 1.697], [1.97, 5.174, 6.243], [6.089, 3.619, 6.27]], "Si": [[7.092, 8.047, 9.169], [1.168, 5.528, 7.628], [1.11, 4.354, 5.042], [8.634, 6.757, 6.942], [8.045, 8.691, 2.011], [5.071, 2.285, 6.231], [0.047, 0.476, 2.682], [6.033, 2.24, 9.179], [3.393, 0.909, 8.662], [4.714, 0.053, 4.36], [7.652, 5.559, 2.814], [9.669, 6.981, 4.109], [5.929, 1.015, 1.932], [8.193, 0.638, 7.985], [2.655, 9.28, 6.359], [9.625, 3.308, 1.652], [2.389, 4.296, 2.24], [2.279, 7.337, 2.634], [6.411, 5.058, 5.626], [5.546, 3.927, 1.529], [4.338, 7.317, 4.954], [5.458, 5.329, 9.036], [3.037, 0.031, 1.691], [9.668, 9.379, 5.721]]}}, "structure_relaxed_by_dft": {"cubic_cell_side_angstrom": 10.11, "positions_angstrom": {"Mg": [[7.648, 0.918, 4.668], [0.488, 2.48, 9.415], [2.978, 3.538, 7.56], [0.58, 1.442, 6.843], [3.689, 7.203, 8.172], [1.368, 5.356, 0.057]], "N": [[9.19, 7.71, 5.609], [1.204, 3.637, 1.29], [5.747, 6.975, 9.021], [4.713, 1.892, 8.091], [5.69, 1.175, 5.128], [8.517, 0.34, 6.36], [5.862, 3.877, 9.898], [4.464, 0.385, 2.603], [1.048, 9.564, 6.393], [8.352, 7.177, 2.953]], "O": [[8.407, 7.464, 8.377], [7.276, 5.912, 6.685], [3.255, 0.554, 0.148], [2.194, 4.204, 3.833], [5.292, 8.606, 4.546], [2.764, 8.51, 1.632], [5.109, 5.993, 5.357], [6.302, 5.321, 1.979], [9.611, 10.0, 4.139], [2.209, 5.956, 1.743], [7.108, 10.063, 2.563], [7.291, 4.949, 4.29], [3.382, 7.756, 6.223], [3.369, 9.592, 7.82], [9.658, 0.966, 8.575], [5.952, 1.151, 0.304], [9.728, 5.635, 7.277], [1.792, 6.662, 8.606], [9.531, 1.977, 2.686], [3.963, 4.003, 1.818], [1.284, 4.204, 8.58], [2.067, 1.796, 8.26], [8.862, 4.59, 2.275], [4.079, 5.124, 8.256], [7.373, 8.168, 0.675], [3.233, 10.047, 5.028], [0.019, 5.458, 4.473], [1.643, 0.581, 2.359], [6.167, 2.605, 2.311], [3.547, 2.788, 5.901], [7.316, 2.02, 8.253], [3.423, 6.994, 3.702], [7.136, 9.585, 8.611], [8.999, 2.957, 0.258], [0.529, 3.027, 5.68], [0.905, 7.663, 3.393], [9.464, 9.484, 1.701], [1.961, 5.18, 6.258], [6.042, 3.634, 6.27]], "Si": [[7.108, 8.055, 9.176], [1.159, 5.524, 7.634], [1.12, 4.348, 5.056], [8.634, 6.75, 6.944], [8.07, 8.687, 2.015], [5.01, 2.304, 6.215], [0.057, 0.473, 2.706], [6.014, 2.233, 9.162], [3.368, 0.921, 8.645], [4.704, 0.064, 4.354], [7.687, 5.536, 2.827], [9.698, 6.983, 4.124], [5.928, 1.008, 1.911], [8.189, 0.641, 7.998], [2.64, 9.286, 6.336], [9.652, 3.295, 1.644], [2.404, 4.29, 2.257], [2.297, 7.333, 2.633], [6.41, 5.062, 5.628], [5.575, 3.928, 1.524], [4.362, 7.338, 4.945], [5.437, 5.336, 9.057], [3.033, 0.022, 1.68], [9.656, 9.383, 5.737]]}}, "run_times": ["a learned potential's quench at 7 K/ps in LAMMPS, 4 melts to a run, 4 runs (402 atoms): 4,638 to 5,157 s each on 4 vCPUs (AMD EPYC).", "a learned potential's quench of 6 small cells in LAMMPS (79 atoms): 313 s on 4 vCPUs (AMD EPYC).", "r²SCAN relaxation, 6 runs (79 to 82 atoms): 26 to 75 s each on 16 vCPUs (AMD EPYC, Intel Xeon).", "r²SCAN single point, 6 runs (79 to 82 atoms): 7 to 19 s each on 16 vCPUs (AMD EPYC, Intel Xeon).", "HSE06 single point, 6 runs (79 to 82 atoms): 20 to 53 s each on 16 vCPUs (AMD EPYC, Intel Xeon)."]}